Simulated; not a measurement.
{"material": "Fm-3m CdO(100) on Fm-3m RbBr(100)", "family": "junctions of semiconductors and insulators", "design": {"substrate": "RbBr", "film": "CdO", "fit": 1}, "method": "One abrupt interface between two stoichiometric slabs in vacuum, at 0 K, with the film strained to the substrate. Indices are on the axes of each space group's standard setting. Each crystal was relaxed beforehand in r²SCAN+rVV10 in VASP. The learned potential PET-MAD ranked its faces and endings, and with D3 chose the arrangement, and but for magnetic metals and some other magnets set the film's thinning and inner displacements and each slab's far face, which DFT holds as they are. r²SCAN+rVV10 in our DFT code (PAW, 480 eV, dipole correction) relaxed up to 6 Å on each side of the interface, and the same atoms of each slab alone, for up to three pairs of endings. The values are those of the pair with the highest work of separation less the cost of its two cuts, which is the potential's less what the bare slabs gain in DFT. Band edges are those of the unstrained bulk crystals in HSE06, plus any spin–orbit shift from r²SCAN in VASP, lined up by the atoms' potentials in each slab's middle, and followed to the interface along any field there.", "check_against_measurements": {"summary": "The valence offsets were compared with published measurements on 103 pairs, whatever face was measured, and the conduction offsets on 40, many of them derived from measured gaps. They were 0.91 and 0.93 eV off (root mean square). Half of the valence offsets were within 0.38 eV, but 19 missed by over 1 eV, and the worst by 3.9 eV. Sorted afterwards, those with a face that is said to be made neutral by a partly filled plane, or with a warning of a field, did no better than predicting no change, and those with a gap of over 6 eV were about 1.2 eV off. The work and the dipole are unchecked. About a fifth of the library was added after this comparison: most of its magnets, ordered alloys and semimetals, every crystal of over 24 atoms, and those with Pr, Nd or a noble gas.", "properties": {"valence offset": {"bar": "missed, with a mean error in a change of 0.92 eV, against a bar of 0.35 and 1.76 for predicting no change", "least_change_taken_as_resolved": "0.95 eV"}, "conduction offset": {"bar": "missed, with a mean error in a change of 0.70 eV, against a bar of 0.35 and 1.42 for predicting no change", "least_change_taken_as_resolved": "0.95 eV"}}}, "known_limit": "Our DFT code often warns that a k-mesh, which is shifted off Γ, lacks the crystal's symmetry. For 107 bulk crystals with that warning, the HSE06 gaps were within 0.1 eV of VASP's. Its effect on the slabs is untested.", "warnings": ["Nothing tests how far the two crystals would react in time, or whether this interface could be grown. Other faces, endings or oxygen contents can give very different values."], "caution": "Some of these results are doubtful; see the notes after them.", "substrate": {"formula": "RbBr", "space_group": "Fm-3m", "lattice_lengths_A": [6.857, 6.857, 6.857], "face": "(100)", "cells_in_the_ending": 1, "outer_planes_before_relaxing": "RbBr, RbBr at 3.4 Å", "on_the_relaxed_bare_face": "each element's outermost atom lies at a depth of 0.0 Å for Br and 0.0 Å for Rb", "hse06_gap_eV": 5.36, "r2scan_rvv10_gap_without_spin_orbit_coupling_eV": 4.85, "spin_orbit_coupling_included": true, "bare_ionisation_energy_eV": 6.39, "bare_electron_affinity_eV": 1.03}, "film": {"formula": "CdO", "space_group": "Fm-3m", "lattice_lengths_A": [4.706, 4.706, 4.706], "face": "(100)", "cells_in_the_ending": 1, "outer_planes_before_relaxing": "CdO, CdO at 2.4 Å", "on_the_relaxed_bare_face": "each element's outermost atom lies at a depth of 0.0 Å for O and 0.0 Å for Cd", "note": "The lattice lengths are the unstrained crystal's, and the bare levels the strained film's.", "hse06_gap_eV": 0.88, "r2scan_rvv10_gap_without_spin_orbit_coupling_eV": 0.06, "spin_orbit_coupling_included": true, "bare_ionisation_energy_eV": 5.69, "bare_electron_affinity_eV": 4.81}, "fit": "2 cells of CdO(100) on 1 of RbBr(100), with [010] along [011], in 23.5 Å² and 52 atoms; the film is strained by +3.0% and +3.0% in the plane and −2.5% along its normal", "values": {"valence_offset_eV": 1.82, "conduction_offset_eV": -2.67, "work_of_separation_J_per_m2": 0.39, "shortest_distance_across_A": 3.01, "interface_dipole_eV": 1.11, "alignment": "straddling (type I), with the lower conduction edge in CdO and the higher valence edge in CdO"}, "standard_errors": {}, "definitions": {"valence_offset_eV": "The film's valence edge less the substrate's.", "conduction_offset_eV": "The film's conduction edge less the substrate's.", "work_of_separation_J_per_m2": "The energy to part the interface into two relaxed slabs, with the film still strained.", "shortest_distance_across_A": "The shortest distance between an atom of the substrate and one of the film.", "interface_dipole_eV": "How far joining raises the film's levels against the substrate's, from where a common vacuum level puts them."}, "search": ["the learned potential PET-MAD, with D3's dispersion, relaxed 32 placings, and has a work of separation of 0.36 J/m² for this one", "RbBr ends, before relaxing and in one cell of its face, in RbBr, RbBr at 3.4 Å", "CdO ends, before relaxing and in one cell of its face, in CdO, CdO at 2.4 Å"], "other_endings": [], "bonding": "shortest distance across 3.01 Å (Cd–Br, the film's atom first); contacts within 1.17 times their covalent radii and 0.7 Å of both atoms' shortest: Cd–Br 4.3 per nm² at 3.01 Å, Cd–Rb 4.3 per nm² at 3.25 Å", "structure": {"cell_A": [[4.848, 0.0, 0.0], [0.0, 4.848, 0.0], [0.0, 0.0, 56.0]], "symbols": "Rb Br Rb Br Rb Br Rb Br Rb Br Rb Br Cd O Cd O Cd O Cd O Cd O Cd O Cd O Cd O Cd O Cd O Cd O Cd O Cd O Cd O Cd O Cd O Cd O Cd O Cd O Cd O", "substrate_atoms": 12, "positions_from_the_learned_potential_A": [[2.42, 2.42, 7.58], [4.85, 4.85, 7.58], [0.01, 0.01, 11.0], [2.42, 2.42, 11.01], [2.42, 2.42, 14.44], [0.0, 0.0, 14.44], [0.0, 0.0, 17.87], [2.42, 2.42, 17.87], [2.41, 2.43, 21.31], [4.83, 0.01, 21.31], [4.84, 0.08, 24.73], [2.37, 2.46, 24.71], [2.11, 4.66, 48.4], [2.1, 2.24, 48.42], [2.11, 2.23, 46.13], [2.1, 4.66, 46.13], [2.11, 4.66, 43.86], [2.11, 2.24, 43.86], [2.11, 2.24, 41.56], [2.11, 4.66, 41.56], [2.11, 4.66, 39.27], [2.11, 2.24, 39.27], [2.11, 2.24, 36.98], [2.11, 4.66, 36.98], [2.11, 4.66, 34.68], [2.11, 2.24, 34.68], [2.11, 2.24, 32.39], [2.11, 4.66, 32.39], [2.1, 4.66, 30.11], [2.11, 2.24, 30.09], [2.12, 2.24, 27.76], [2.09, 4.67, 27.81], [4.53, 2.24, 48.4], [4.53, 4.66, 48.42], [4.53, 4.66, 46.13], [4.53, 2.24, 46.13], [4.53, 2.24, 43.86], [4.53, 4.66, 43.86], [4.53, 4.66, 41.56], [4.53, 2.24, 41.56], [4.53, 2.24, 39.27], [4.53, 4.66, 39.27], [4.53, 4.66, 36.98], [4.53, 2.24, 36.98], [4.53, 2.24, 34.68], [4.53, 4.66, 34.68], [4.53, 4.66, 32.39], [4.53, 2.24, 32.39], [4.53, 2.23, 30.11], [4.53, 4.66, 30.15], [4.52, 4.63, 27.95], [4.54, 2.22, 27.81]], "relaxed_positions_A": [[2.42, 2.42, 7.58], [4.85, 4.85, 7.58], [0.01, 0.01, 11.0], [2.42, 2.42, 11.01], [2.42, 2.42, 14.44], [0.0, 0.0, 14.44], [0.0, 0.0, 17.87], [2.42, 2.42, 17.87], [2.41, 2.44, 21.31], [4.83, 0.01, 21.31], [4.85, 0.08, 24.72], [2.38, 2.47, 24.75], [2.11, 4.66, 48.38], [2.1, 2.23, 48.4], [2.1, 2.23, 46.12], [2.1, 4.66, 46.11], [2.1, 4.66, 43.84], [2.1, 2.23, 43.84], [2.1, 2.23, 41.54], [2.1, 4.66, 41.54], [2.1, 4.66, 39.25], [2.1, 2.23, 39.25], [2.1, 2.23, 36.96], [2.1, 4.66, 36.96], [2.1, 4.66, 34.67], [2.1, 2.23, 34.67], [2.1, 2.23, 32.37], [2.1, 4.66, 32.37], [2.1, 4.66, 30.09], [2.11, 2.24, 30.08], [2.11, 2.24, 27.74], [2.09, 4.67, 27.8], [4.53, 2.23, 48.38], [4.53, 4.66, 48.4], [4.53, 4.65, 46.12], [4.53, 2.23, 46.11], [4.53, 2.23, 43.84], [4.53, 4.66, 43.84], [4.53, 4.66, 41.54], [4.53, 2.23, 41.54], [4.53, 2.23, 39.25], [4.53, 4.66, 39.25], [4.53, 4.66, 36.96], [4.53, 2.23, 36.96], [4.53, 2.23, 34.67], [4.53, 4.66, 34.67], [4.53, 4.66, 32.37], [4.53, 2.23, 32.37], [4.53, 2.22, 30.09], [4.52, 4.65, 30.13], [4.51, 4.63, 27.93], [4.54, 2.22, 27.8]], "largest_force_eV_per_A": 0.031}, "notes_on_the_results": {"warnings": ["r²SCAN all but closes CdO's gap, so its edges are less sure."]}, "run_times": ["structure search with the learned potential PET-MAD and D3 (52 atoms): 108 s on 16 vCPUs (AMD EPYC).", "r²SCAN+rVV10 potentials and edges of a bulk crystal in our DFT code, 2 runs (2 atoms): 4 to 6 s each on 16 vCPUs (AMD EPYC).", "HSE06 band edges of a bulk crystal in our DFT code, 2 runs (2 atoms): 5 s each on 16 vCPUs (AMD EPYC).", "r²SCAN+rVV10 relaxation of a slab in our DFT code, 3 runs (12 to 52 atoms): 11 to 121 s each on 16 vCPUs (AMD EPYC, Intel Xeon).", "r²SCAN+rVV10 single point of a slab in our DFT code, 3 runs (12 to 52 atoms): 8 to 99 s each on 16 vCPUs (AMD EPYC, Intel Xeon)."]}